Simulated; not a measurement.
{"formula": "RaSi4O9", "space_group": "P-6c2", "property": "effective masses", "method": {"name": "r²SCAN without spin–orbit coupling or phonons, as the bare bands' conductivity masses, averaged over each edge's carriers at 300 K", "program": "The DFT code and BoltzTraP2 26.3.1", "known_error": "In our tests against HSE06 with spin–orbit coupling, r²SCAN's mean masses were 8% off for the electrons of 12 semiconductors and 13% off for the holes of nine, which were mostly too light."}, "notes": ["A carrier's mass is the harmonic mean over directions.", "The distance to the next band is the least at one k-point, among the states within 0.1 eV of the edge.", "The remaining notes are on the crystal's structure and ground state.", "Nearly all the compounds of Ra from which the hull is built are copies of like elements' compounds, so a missing competing phase is likelier than usual.", "The gap in r²SCAN is typically 20 to 30% too narrow, by our tests."], "values": {"electron_mass_mₑ": 0.5, "electron_masses_by_direction_mₑ": {"in the ab plane": 0.59, "along c": 0.38}, "electron_density_of_states_mass_mₑ": 0.5, "effective_density_of_conduction_states_at_300_K_per_cm3": 8.8e+18, "conduction_bottom_at": "Γ", "distance_to_the_next_conduction_band_eV": 1.16, "hole_mass_mₑ": 2.6, "hole_masses_by_direction_mₑ": {"in the ab plane": 7.1, "along c": 1.1}, "hole_density_of_states_mass_mₑ": 7.0, "effective_density_of_valence_states_at_300_K_per_cm3": 4.6e+20, "valence_top_at": "K", "distance_to_the_next_valence_band_eV": 0.09}, "structure": {"cell": {"a": 6.57, "c": 9.372}, "sites": [["Ra", "2a", 0, 0, 0], ["Si", "2c", "1/3", "2/3", 0], ["Si", "6k", 0.4577, 0.0333, 0.25], ["O", "6k", 0.4045, 0.255, 0.25], ["O", "12l", 0.1104, 0.4439, 0.1076]], "relaxed_in": "r²SCAN", "starting_structure": "a guess, made by putting other elements into another crystal's structure, with its cell estimated from like compounds, by learned potentials and a fit to DFT's volumes"}, "ground_state": {"method": "r²SCAN", "program": "dft", "energy_above_hull_meV_per_atom": 10, "magnetic_order": "none"}, "run_times": {"this_property": ["r²SCAN single point with band energies, 5 runs (28 atoms, 48 k-points): from 17 s (bands at 24 k-points) to 2.4 min (bands at 320 k-points) on 16 vCPUs (Intel Xeon), summing to 7.0 min.", "BoltzTraP2, band interpolation and Boltzmann transport (28 atoms, 5 bands, 281 irreducible k-points): 5 s on 4 vCPUs (AMD EPYC).", "Together these used 1.9 vCPU-hours."]}}